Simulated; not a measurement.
{"formula": "ZrNi12In3", "space_group": "P4/mmm", "property": "magnetic ground state among collinear orders", "method": {"name": "r²SCAN", "program": "dft", "known_error": "On metals of V to Ni other than oxides and halides in our tests, it told rightly whether a magnet has a net moment or is an antiferromagnet in 82 of 96, made strong magnets' net moments 14% too large on average, and gave moments to 13 of 22 that have no magnetic order. Its competing phases and elements may have used any of our builds. Put on one zero, their energies agreed within 0.13 meV per atom in nine of ten, but about one magnetic run in fifty ended in another state."}, "notes": ["The moments are spins alone, and a site's is that within a sphere whose radius is about 0.4 of its atom's shortest bond.", "A label such as Ni1 counts that element's sites, in the structure's order.", "Moments that are too large can reverse the polarisation's sign, as they do in iron.", "In our tests r²SCAN made most magnetic metals' net moments too large, a few by over half. A weak moment can be several times too large, and even a large one may not be real."], "caution": "Some of these results are doubtful; see the notes after them.", "values": {"magnetic_order": "ferromagnetic", "kind_of_order_is_decided_in_this_method": false, "net_moment_μB_per_formula_unit": 2.4, "magnetisation_T": 0.14, "site_moments_μB": {"Zr": -0.04, "Ni1": 0.04, "Ni2": 0.38, "Ni3": 0.28, "Ni4": 0.13, "Ni5": 0.36}, "spin_polarisation_at_fermi_level_percent": -71, "list_of_orders": [{"order": "parallel spins", "energy_meV_per_magnetic_atom": 0}, {"order": "spins opposed in none of the Ni2–Ni5 pairs at 2.61 Å, none of the Ni2–Ni3 pairs at 3.68 Å, none of the Ni2–Ni2 pairs at 3.71 Å and all of the Ni3–Ni3 pairs at 7.39 Å", "energy_meV_per_magnetic_atom": 0.8}, {"order": "spins opposed in half of the Ni2–Ni5 pairs at 2.61 Å, half of the Ni2–Ni3 pairs at 3.68 Å, none of the Ni2–Ni2 pairs at 3.71 Å and all of the Ni3–Ni3 pairs at 7.39 Å", "energy_meV_per_magnetic_atom": 8.7}]}, "structure": {"cell": {"a": 3.709, "c": 14.741}, "sites": [["Zr", "1a", 0, 0, 0], ["Ni", "1c", 0.5, 0.5, 0], ["Ni", "1d", 0.5, 0.5, 0.5], ["Ni", "2h", 0.5, 0.5, 0.2506], ["Ni", "4i", 0, 0.5, 0.1254], ["Ni", "4i", 0, 0.5, 0.375], ["In", "1b", 0, 0, 0.5], ["In", "2g", 0, 0, 0.2506]], "relaxed_in": "r²SCAN", "starting_structure": "a guess, made by putting other elements into a structure that a learned potential had relaxed, and scaling its cell"}, "ground_state": {"method": "r²SCAN", "program": "dft", "energy_above_hull_meV_per_atom": 58}, "notes_on_the_results": {"notes": ["By their coarse meshes of k-points, the list's energies can be several meV off.", "The polarisation is averaged over about 0.1 eV, and is negative since it favours the minority spin.", "The magnetic order is undecided, since the lowest states are too close to rank with confidence. One of them has opposed spins and no net moment, and the values are for another. DFT often gives a metal weak moments that the real one lacks, so this one's may not be real.", "This is the lowest state found from 39 collinear starts. The list's distances and energies, per magnetic atom, are from rougher runs with fewer k-points, on the structure relaxed from parallel spins. With the full k-points, and relaxed only where that promised a gain, the best other state lies 1.0 meV per magnetic atom higher. The list leaves out further states, from +8.8 up. The atoms that count as magnetic here are 7/12 of the Ni."]}}